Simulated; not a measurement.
{"material": "I-42d CuBSe₂(110) on R-3c ScBO₃(10-14)", "family": "junctions of semiconductors and insulators", "design": {"substrate": "ScBO3", "film": "CuBSe2", "fit": 1}, "method": "One abrupt interface between two stoichiometric slabs in vacuum, at 0 K, with the film strained to the substrate. Each crystal was relaxed beforehand in r²SCAN+rVV10 in VASP. The learned potential PET-MAD ranked its faces and endings, and with D3 chose the arrangement, and but for a ferromagnet set the film's thinning and inner displacements and each slab's far face, which DFT holds as they are. r²SCAN+rVV10 in our DFT code (PAW, 480 eV, dipole correction) relaxed up to 6 Å on each side of the interface, and the same atoms of each slab alone, for up to three pairs of endings. The values are those of the pair with the highest work of separation less what its two cuts cost in the potential. Band edges are those of the unstrained bulk crystals in HSE06, plus any spin–orbit shift from r²SCAN in VASP, lined up by the atoms' potentials in each slab's middle, and followed to the interface along any field there.", "check_against_measurements": {"summary": "The valence offsets were compared with published measurements on 103 pairs, whatever face was measured, and the conduction offsets on 40, many of them derived from measured gaps. They were 0.91 and 0.93 eV off (root mean square). Half of the valence offsets were within 0.38 eV, but 19 missed by over 1 eV, and the worst by 3.9 eV. Sorted afterwards, those with a face that is said to be made neutral by a partly filled plane, or with a warning of a field, did no better than predicting no change, and those with a gap of over 6 eV were about 1.2 eV off. The work and the dipole are unchecked. About a fifth of the library was added after this comparison: most of its magnets, ordered alloys and semimetals, every crystal of over 24 atoms, and those with Pr, Nd or a noble gas.", "properties": {"valence offset": {"bar": "missed, with a mean error in a change of 0.92 eV, against a bar of 0.35 and 1.76 for predicting no change", "least_change_taken_as_resolved": "0.95 eV"}, "conduction offset": {"bar": "missed, with a mean error in a change of 0.70 eV, against a bar of 0.35 and 1.42 for predicting no change", "least_change_taken_as_resolved": "0.95 eV"}}}, "known_limit": "Our DFT code often warns that a k-mesh, which is shifted off Γ, lacks the crystal's symmetry. For 107 bulk crystals with that warning, the HSE06 gaps were within 0.1 eV of VASP's. Its effect on the slabs is untested.", "warnings": ["Nothing tests whether the two crystals would react, or whether this interface could be grown. Other faces, endings or oxygen contents can give very different values."], "substrate": {"formula": "ScBO3", "space_group": "R-3c", "lattice_lengths_A": [4.764, 4.764, 15.254], "face": "(10-14)", "cells_in_the_ending": 1, "outer_planes_before_relaxing": "O₂, Sc₂B₂O₂ at 0.8 Å, O₂ at 1.6 Å, O₂ at 2.8 Å", "hse06_gap_eV": 6.32, "spin_orbit_coupling_included": false, "bare_ionisation_energy_eV": 8.4, "bare_electron_affinity_eV": 2.09}, "film": {"formula": "CuBSe2", "space_group": "I-42d", "lattice_lengths_A": [5.273, 5.273, 9.643], "face": "(110)", "cells_in_the_ending": 1, "outer_planes_before_relaxing": "CuBSe, Se at 0.3 Å, CuBSe at 2.0 Å, Se at 2.2 Å", "hse06_gap_eV": 2.34, "spin_orbit_coupling_included": true, "bare_ionisation_energy_eV": 5.43, "bare_electron_affinity_eV": 3.09}, "fit": "2 cells of CuBSe₂(110) on 2 of ScBO₃(10-14), with [1-10] along [20-2-1], in 71.4 Å² and 220 atoms; the film is strained by +0.4% and −1.2% in the plane and +0.5% along its normal", "values": {"valence_offset_eV": 3.64, "conduction_offset_eV": -0.34, "work_of_separation_J_per_m2": 0.67, "shortest_distance_across_A": 1.43, "interface_dipole_eV": 0.66, "alignment": "straddling (type I), with the lower conduction edge in CuBSe₂ and the higher valence edge in CuBSe₂"}, "standard_errors": {}, "definitions": {"valence_offset_eV": "The film's valence edge less the substrate's.", "conduction_offset_eV": "The film's conduction edge less the substrate's.", "work_of_separation_J_per_m2": "The energy to part the interface into two relaxed slabs, with the film still strained.", "shortest_distance_across_A": "The shortest distance between an atom of the substrate and one of the film.", "interface_dipole_eV": "How far joining raises the film's levels against the substrate's, from where a common vacuum level puts them."}, "search": ["the learned potential PET-MAD, with D3's dispersion, relaxed 32 placings, and has a work of separation of 0.75 J/m² for this one", "ScBO₃ ends, before relaxing and in one cell of its face, in O₂, Sc₂B₂O₂ at 0.8 Å, O₂ at 1.6 Å, O₂ at 2.8 Å", "CuBSe₂ ends, before relaxing and in one cell of its face, in CuBSe, Se at 0.3 Å, CuBSe at 2.0 Å, Se at 2.2 Å"], "other_endings": [], "bonding": "shortest distance across 1.43 Å (B–O, the film's atom first); contacts within 1.17 times their covalent radii and 0.7 Å of both atoms' shortest: B–O 1.4 per nm² at 1.43 Å, Cu–O 2.8 per nm² at 2.09–2.23 Å, Se–Sc 5.6 per nm² at 2.69–3.08 Å", "structure": {"cell_A": [[0.0, 7.491, 0.0], [-9.529, 0.0, 0.0], [0.0, 0.0, 51.2]], "symbols": "O O Sc Sc B B O O O O O O Sc Sc B B O O O O O O Sc Sc B B O O O O O O Sc Sc B B O O O O O O Sc Sc B B O O O O O O Sc Sc B B O O O O O O Sc Sc B B O O O O O O Sc Sc B B O O O O O O Sc Sc B B O O O O O O Sc Sc B B O O O O O O Sc Sc B B O O O O O O Sc Sc B B O O O O O O Sc Sc B B O O O O O O Sc Sc B B O O O O Se Cu B Se Se Cu B Se Se Cu B Se Se Cu B Se Se Cu B Se Se Cu B Se Se Cu B Se Se Cu B Se Se Cu B Se Se Cu B Se Se Cu B Se Se Cu B Se Se Cu B Se Se Cu B Se Se Cu B Se Se Cu B Se Se Cu B Se Se Cu B Se Se Cu B Se Se Cu B Se", "substrate_atoms": 140, "positions_from_the_learned_potential_A": [[-3.19, 5.29, 6.82], [-1.58, 1.55, 6.82], [-4.85, 0.56, 7.67], [-4.68, 4.3, 7.66], [-2.34, 2.4, 7.52], [-2.42, 6.15, 7.52], [-3.74, 2.39, 7.46], [-1.03, 6.14, 7.46], [-1.72, 3.33, 8.38], [-3.04, 7.08, 8.38], [-0.68, 0.82, 9.6], [-4.08, 4.57, 9.6], [-2.36, 3.57, 10.36], [-2.41, 7.32, 10.36], [-4.78, 5.46, 10.39], [-4.75, 1.71, 10.39], [-1.38, 5.46, 10.37], [-3.38, 1.71, 10.37], [-4.08, 6.33, 11.19], [-0.68, 2.58, 11.19], [-3.07, 3.86, 12.36], [-1.69, 0.11, 12.36], [-4.76, 6.61, 13.17], [-4.76, 2.86, 13.17], [-2.38, 0.99, 13.17], [-2.38, 4.74, 13.17], [-3.76, 0.99, 13.17], [-1.0, 4.74, 13.17], [-1.69, 1.87, 13.98], [-3.07, 5.61, 13.98], [-0.69, 6.89, 15.16], [-4.07, 3.14, 15.16], [-2.38, 2.15, 15.97], [-2.38, 5.89, 15.97], [-4.76, 4.02, 15.97], [-4.76, 0.27, 15.97], [-1.38, 4.02, 15.97], [-3.38, 0.27, 15.97], [-4.07, 4.9, 16.78], [-0.69, 1.15, 16.78], [-3.07, 2.43, 17.96], [-1.69, 6.17, 17.96], [-4.76, 5.18, 18.77], [-4.76, 1.43, 18.77], [-2.38, 7.05, 18.77], [-2.38, 3.3, 18.77], [-3.76, 7.05, 18.77], [-1.0, 3.3, 18.77], [-1.69, 0.44, 19.58], [-3.07, 4.18, 19.58], [-0.67, 5.46, 20.77], [-4.07, 1.7, 20.77], [-2.38, 0.72, 21.56], [-2.36, 4.46, 21.51], [-4.76, 2.58, 21.56], [-4.75, 6.32, 21.56], [-1.37, 2.59, 21.56], [-3.38, 6.33, 21.57], [-4.06, 3.47, 22.35], [-0.65, 7.24, 22.35], [-3.05, 0.97, 23.57], [-1.7, 4.71, 23.5], [-4.67, 3.75, 24.27], [-4.82, 7.42, 24.32], [-2.34, 5.63, 24.34], [-2.35, 1.89, 24.35], [-3.72, 5.63, 24.36], [-0.97, 1.91, 24.36], [-1.59, 6.46, 25.09], [-3.03, 2.83, 25.08], [-7.95, 5.29, 6.82], [-6.34, 1.55, 6.82], [-0.08, 0.56, 7.67], [-9.45, 4.3, 7.66], [-7.11, 2.4, 7.52], [-7.19, 6.15, 7.52], [-8.5, 2.39, 7.46], [-5.8, 6.14, 7.46], [-6.49, 3.33, 8.38], [-7.81, 7.08, 8.38], [-5.45, 0.82, 9.6], [-8.85, 4.57, 9.6], [-7.12, 3.57, 10.36], [-7.18, 7.32, 10.36], [-0.01, 5.46, 10.39], [-9.52, 1.71, 10.39], [-6.15, 5.46, 10.37], [-8.15, 1.71, 10.37], [-8.85, 6.33, 11.19], [-5.45, 2.58, 11.19], [-7.84, 3.86, 12.36], [-6.46, 0.11, 12.36], [-9.53, 6.61, 13.17], [-9.53, 2.86, 13.17], [-7.15, 0.99, 13.17], [-7.15, 4.74, 13.17], [-8.53, 0.99, 13.17], [-5.77, 4.74, 13.17], [-6.46, 1.87, 13.98], [-7.84, 5.61, 13.98], [-5.45, 6.89, 15.16], [-8.84, 3.14, 15.16], [-7.15, 2.15, 15.97], [-7.15, 5.89, 15.97], [-9.53, 4.02, 15.97], [-9.53, 0.27, 15.97], [-6.14, 4.02, 15.97], [-8.15, 0.27, 15.97], [-8.84, 4.9, 16.78], [-5.45, 1.15, 16.78], [-7.84, 2.43, 17.96], [-6.46, 6.17, 17.96], [-9.53, 5.18, 18.77], [-9.53, 1.43, 18.77], [-7.15, 7.05, 18.77], [-7.15, 3.3, 18.77], [-8.53, 7.05, 18.77], [-5.77, 3.3, 18.77], [-6.46, 0.44, 19.58], [-7.84, 4.18, 19.58], [-5.44, 5.44, 20.77], [-8.83, 1.71, 20.77], [-7.15, 0.73, 21.56], [-7.14, 4.46, 21.55], [-9.52, 2.58, 21.57], [-9.5, 6.34, 21.56], [-6.13, 2.58, 21.59], [-8.12, 6.34, 21.55], [-8.82, 3.44, 22.39], [-5.46, 7.2, 22.36], [-7.78, 1.02, 23.63], [-6.44, 4.67, 23.59], [-0.05, 3.82, 24.28], [-0.07, 7.48, 24.33], [-7.14, 5.61, 24.34], [-7.06, 1.77, 24.5], [-8.51, 5.64, 24.22], [-5.7, 1.88, 24.48], [-6.48, 6.47, 25.18], [-7.76, 2.57, 25.43], [-1.86, 2.18, 44.38], [-1.14, 4.19, 43.44], [-1.14, 0.71, 43.37], [-6.85, 2.65, 43.71], [-9.07, 0.62, 42.16], [-2.86, 2.31, 42.21], [-7.93, 2.38, 41.99], [-9.05, 4.13, 41.78], [-6.7, 2.23, 40.28], [-0.73, 0.52, 40.1], [-0.72, 4.3, 40.1], [-1.91, 2.59, 39.97], [-9.06, 4.46, 38.42], [-7.86, 2.41, 38.25], [-3.1, 2.42, 38.24], [-9.05, 0.37, 38.07], [-1.91, 2.24, 36.55], [-0.72, 4.29, 36.37], [-0.72, 0.54, 36.37], [-6.68, 2.59, 36.2], [-9.06, 0.71, 34.67], [-3.1, 2.41, 34.5], [-7.87, 2.42, 34.5], [-9.05, 4.11, 34.32], [-6.67, 2.24, 32.8], [-0.72, 0.54, 32.62], [-0.72, 4.29, 32.62], [-1.91, 2.59, 32.45], [-9.0, 4.45, 30.96], [-7.77, 2.42, 30.63], [-3.12, 2.41, 30.77], [-9.04, 0.4, 30.58], [-1.9, 2.26, 29.1], [-0.7, 4.26, 29.0], [-0.72, 0.55, 28.89], [-6.68, 2.58, 28.5], [-9.15, 0.78, 27.13], [-7.77, 6.34, 26.94], [-8.13, 2.64, 26.8], [-9.22, 4.32, 26.92], [-6.62, 5.93, 44.38], [-5.9, 0.44, 43.44], [-5.9, 4.45, 43.37], [-2.08, 6.4, 43.71], [-4.3, 4.37, 42.16], [-7.63, 6.06, 42.21], [-3.17, 6.12, 41.99], [-4.28, 0.38, 41.78], [-1.94, 5.97, 40.28], [-5.49, 4.26, 40.1], [-5.48, 0.55, 40.1], [-6.67, 6.33, 39.97], [-4.29, 0.71, 38.42], [-3.1, 6.16, 38.25], [-7.87, 6.16, 38.24], [-4.29, 4.11, 38.07], [-6.67, 5.99, 36.55], [-5.48, 0.54, 36.37], [-5.48, 4.29, 36.37], [-1.91, 6.33, 36.2], [-4.29, 4.46, 34.67], [-7.86, 6.16, 34.5], [-3.1, 6.16, 34.5], [-4.29, 0.37, 34.32], [-1.91, 5.99, 32.8], [-5.48, 4.29, 32.62], [-5.48, 0.54, 32.62], [-6.68, 6.33, 32.45], [-4.32, 0.71, 30.92], [-3.16, 6.14, 30.82], [-7.87, 6.18, 30.75], [-4.33, 4.09, 30.58], [-6.69, 5.99, 29.06], [-5.49, 0.53, 28.83], [-5.54, 4.26, 28.89], [-1.87, 6.32, 28.83], [-4.37, 4.63, 27.23], [-3.01, 2.63, 27.08], [-3.41, 6.37, 27.61], [-4.12, 0.48, 26.88]], "relaxed_positions_A": [[-3.19, 5.29, 6.82], [-1.58, 1.55, 6.82], [-4.85, 0.56, 7.67], [-4.68, 4.3, 7.66], [-2.34, 2.4, 7.52], [-2.42, 6.15, 7.52], [-3.74, 2.39, 7.46], [-1.03, 6.14, 7.46], [-1.72, 3.33, 8.38], [-3.04, 7.08, 8.38], [-0.68, 0.82, 9.6], [-4.08, 4.57, 9.6], [-2.36, 3.57, 10.36], [-2.41, 7.32, 10.36], [-4.78, 5.46, 10.39], [-4.75, 1.71, 10.39], [-1.38, 5.46, 10.37], [-3.38, 1.71, 10.37], [-4.08, 6.33, 11.19], [-0.68, 2.58, 11.19], [-3.07, 3.86, 12.36], [-1.69, 0.11, 12.36], [-4.76, 6.61, 13.17], [-4.76, 2.86, 13.17], [-2.38, 0.99, 13.17], [-2.38, 4.74, 13.17], [-3.76, 0.99, 13.17], [-1.0, 4.74, 13.17], [-1.69, 1.87, 13.98], [-3.07, 5.61, 13.98], [-0.69, 6.89, 15.16], [-4.07, 3.14, 15.16], [-2.38, 2.15, 15.97], [-2.38, 5.89, 15.97], [-4.76, 4.02, 15.97], [-4.76, 0.27, 15.97], [-1.38, 4.02, 15.97], [-3.38, 0.27, 15.97], [-4.07, 4.9, 16.78], [-0.69, 1.15, 16.78], [-3.07, 2.43, 17.96], [-1.69, 6.17, 17.96], [-4.76, 5.18, 18.77], [-4.76, 1.43, 18.77], [-2.38, 7.05, 18.77], [-2.38, 3.3, 18.77], [-3.76, 7.05, 18.77], [-1.0, 3.3, 18.77], [-1.69, 0.44, 19.58], [-3.07, 4.18, 19.58], [-0.67, 5.47, 20.76], [-4.07, 1.71, 20.75], [-2.38, 0.72, 21.58], [-2.37, 4.47, 21.53], [-4.76, 2.59, 21.55], [-4.76, 6.33, 21.55], [-1.37, 2.59, 21.55], [-3.38, 6.34, 21.55], [-4.07, 3.47, 22.35], [-0.65, 7.24, 22.36], [-3.05, 0.97, 23.57], [-1.69, 4.72, 23.49], [-4.66, 3.76, 24.3], [-4.82, 7.42, 24.33], [-2.33, 5.64, 24.34], [-2.35, 1.9, 24.33], [-3.72, 5.64, 24.34], [-0.96, 1.9, 24.32], [-1.59, 6.47, 25.08], [-3.01, 2.85, 25.05], [-7.95, 5.29, 6.82], [-6.34, 1.55, 6.82], [-0.08, 0.56, 7.67], [-9.45, 4.3, 7.66], [-7.11, 2.4, 7.52], [-7.19, 6.15, 7.52], [-8.5, 2.39, 7.46], [-5.8, 6.14, 7.46], [-6.49, 3.33, 8.38], [-7.81, 7.08, 8.38], [-5.45, 0.82, 9.6], [-8.85, 4.57, 9.6], [-7.12, 3.57, 10.36], [-7.18, 7.32, 10.36], [-0.01, 5.46, 10.39], [-9.52, 1.71, 10.39], [-6.15, 5.46, 10.37], [-8.15, 1.71, 10.37], [-8.85, 6.33, 11.19], [-5.45, 2.58, 11.19], [-7.84, 3.86, 12.36], [-6.46, 0.11, 12.36], [-9.53, 6.61, 13.17], [-9.53, 2.86, 13.17], [-7.15, 0.99, 13.17], [-7.15, 4.74, 13.17], [-8.53, 0.99, 13.17], [-5.77, 4.74, 13.17], [-6.46, 1.87, 13.98], [-7.84, 5.61, 13.98], [-5.45, 6.89, 15.16], [-8.84, 3.14, 15.16], [-7.15, 2.15, 15.97], [-7.15, 5.89, 15.97], [-9.53, 4.02, 15.97], [-9.53, 0.27, 15.97], [-6.14, 4.02, 15.97], [-8.15, 0.27, 15.97], [-8.84, 4.9, 16.78], [-5.45, 1.15, 16.78], [-7.84, 2.43, 17.96], [-6.46, 6.17, 17.96], [-9.53, 5.18, 18.77], [-9.53, 1.43, 18.77], [-7.15, 7.05, 18.77], [-7.15, 3.3, 18.77], [-8.53, 7.05, 18.77], [-5.77, 3.3, 18.77], [-6.46, 0.44, 19.58], [-7.84, 4.18, 19.58], [-5.45, 5.44, 20.75], [-8.83, 1.71, 20.75], [-7.15, 0.73, 21.58], [-7.14, 4.46, 21.58], [-9.52, 2.58, 21.56], [-9.5, 6.35, 21.55], [-6.13, 2.59, 21.57], [-8.13, 6.35, 21.53], [-8.82, 3.45, 22.38], [-5.46, 7.2, 22.35], [-7.77, 1.03, 23.63], [-6.44, 4.66, 23.58], [-0.05, 3.81, 24.29], [-0.06, 7.48, 24.37], [-7.14, 5.61, 24.33], [-7.05, 1.78, 24.5], [-8.52, 5.64, 24.2], [-5.69, 1.89, 24.47], [-6.48, 6.47, 25.15], [-7.75, 2.57, 25.43], [-1.86, 2.19, 44.4], [-1.14, 4.2, 43.46], [-1.14, 0.72, 43.39], [-6.85, 2.66, 43.73], [-9.07, 0.63, 42.18], [-2.87, 2.32, 42.22], [-7.94, 2.39, 42.0], [-9.05, 4.14, 41.79], [-6.7, 2.24, 40.3], [-0.73, 0.53, 40.11], [-0.72, 4.31, 40.12], [-1.91, 2.6, 39.98], [-9.06, 4.47, 38.43], [-7.87, 2.42, 38.26], [-3.11, 2.42, 38.26], [-9.06, 0.38, 38.08], [-1.91, 2.25, 36.56], [-0.72, 4.3, 36.39], [-0.72, 0.55, 36.39], [-6.68, 2.6, 36.21], [-9.06, 0.72, 34.69], [-3.1, 2.42, 34.52], [-7.87, 2.42, 34.51], [-9.06, 4.12, 34.34], [-6.67, 2.25, 32.82], [-0.72, 0.55, 32.64], [-0.72, 4.29, 32.64], [-1.92, 2.6, 32.47], [-9.01, 4.46, 30.97], [-7.8, 2.43, 30.66], [-3.12, 2.41, 30.78], [-9.04, 0.4, 30.59], [-1.9, 2.27, 29.11], [-0.72, 4.28, 29.01], [-0.74, 0.56, 28.91], [-6.71, 2.58, 28.51], [-9.17, 0.78, 27.14], [-7.78, 6.35, 26.96], [-8.12, 2.65, 26.81], [-9.23, 4.33, 26.93], [-6.63, 5.94, 44.4], [-5.91, 0.45, 43.46], [-5.91, 4.46, 43.39], [-2.09, 6.41, 43.73], [-4.31, 4.38, 42.18], [-7.63, 6.07, 42.22], [-3.17, 6.13, 42.0], [-4.29, 0.39, 41.79], [-1.94, 5.98, 40.3], [-5.5, 4.27, 40.11], [-5.49, 0.56, 40.12], [-6.67, 6.34, 39.98], [-4.3, 0.72, 38.43], [-3.1, 6.17, 38.26], [-7.87, 6.17, 38.26], [-4.29, 4.12, 38.08], [-6.67, 5.99, 36.56], [-5.48, 0.55, 36.39], [-5.49, 4.29, 36.39], [-1.92, 6.34, 36.21], [-4.3, 4.47, 34.69], [-7.87, 6.17, 34.52], [-3.11, 6.17, 34.51], [-4.29, 0.38, 34.34], [-1.91, 5.99, 32.82], [-5.48, 4.3, 32.64], [-5.49, 0.55, 32.64], [-6.68, 6.34, 32.47], [-4.32, 0.72, 30.92], [-3.18, 6.13, 30.84], [-7.87, 6.19, 30.77], [-4.34, 4.09, 30.59], [-6.7, 5.99, 29.07], [-5.5, 0.54, 28.82], [-5.56, 4.25, 28.89], [-1.9, 6.33, 28.84], [-4.39, 4.64, 27.24], [-3.07, 2.66, 27.12], [-3.44, 6.39, 27.63], [-4.14, 0.5, 26.87]], "largest_force_eV_per_A": 0.033}, "run_times": ["structure search with the learned potential PET-MAD and D3 (220 atoms): 718 s on 16 vCPUs (AMD EPYC).", "r²SCAN+rVV10 potentials and edges of a bulk crystal in our DFT code, 2 runs (8 to 10 atoms): 5 to 9 s each on 16 vCPUs (AMD EPYC).", "HSE06 band edges of a bulk crystal in our DFT code, 2 runs (8 to 10 atoms): 11 to 15 s each on 16 vCPUs (AMD EPYC, Intel Xeon).", "r²SCAN+rVV10 relaxation of a slab in our DFT code, 3 runs (80 to 220 atoms): 56 to 792 s each on 16 vCPUs (AMD EPYC).", "r²SCAN+rVV10 single point of a slab in our DFT code, 3 runs (80 to 220 atoms): 53 to 455 s each on 16 vCPUs (AMD EPYC, Intel Xeon)."]}